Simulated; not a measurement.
{"subject": "Segregation of Bi to the Σ7 (321)[-111] symmetric tilt boundary of Au (fcc)", "series": ["Guests at the Σ7 (321)[-111] symmetric tilt boundary of Au (fcc), in which the guest changes", "Bi at the grain boundaries of Au (fcc), in which the boundary changes", "Bi at the Σ7 (321)[-111] symmetric tilt boundary of fcc metals, in which the host changes"], "method": "Plane-wave PAW r²SCAN in our DFT code, at a cutoff of 420 eV, with no spin–orbit coupling, zero-point energy or entropy. The periodic cell has 132 sites and one guest for every 0.95 nm² of the boundary, 9.2 Å from its images. Its size is fixed, and its second boundary, whose atoms are held, is 12.4 Å away. The learned potential PET-MAD proposed forms at the boundary from 22 starts. r²SCAN relaxed 7 of those forms, mostly the likeliest to be lowest. The perfect crystal, in a cell of 108 sites, was searched likewise. The starts had the guest both on sites and in holes, and an atom that it replaces goes to the perfect crystal. A guest beside a vacancy wasn't tried, and a large one may lie lower there. Relaxations ran to 0.015 eV/Å, looser than the program's default, on 4 k-points with a Gaussian smearing of 0.25 eV. Each energy is a single point on 24 k-points, at a smearing of 0.15 eV, with a search for lower electronic states, extrapolated to no smearing. In those the program solves a few k-points and interpolates to the rest, which isn't its default, and the search's trials take a coarser mesh. The other cells' meshes are about as dense. The other methods are such single points on r²SCAN's lowest structures, scaled to their own volume of Au: PBEsol (330 eV, lengths × 0.9893) and RPBE (330 eV, lengths × 1.0183). Neighbours are an element's atoms up to 1.25 times as far as its nearest. A segregation energy is a form's energy less that of the guest's lowest form in the perfect crystal, so a negative one means that the boundary binds it. Whether the guest would dissolve or precipitate isn't tested.", "known_errors": "In our tests on 14 cases in metals, twice the area moved the lowest segregation energy by 0.04 eV on average (6% of the mean size, and at most 0.20 eV), and the change in the work of separation by 0.05 eV on average (5% of the mean size, and at most 0.39 eV). Harder searches on other potentials found a form over 0.05 eV lower, in the bulk or at the boundary, in none of 40 random cases, and on the faces in 1 of 40.", "lab_check": "This sort missed its lab check, of segregation energies in metals. Differences between guests' enthalpies in one metal were off by 0.43 eV, or 139% of their measured size. The median of three of our higher-energy boundaries stood for a polycrystal. Ours is the lowest site's energy at 0 K, while a measurement is made hot, and averages over many sites.", "clean_boundary": {"method": "r²SCAN", "crystal": "fcc", "sigma": 7, "disorientation_deg": 38.21, "energy_J_m2": 0.347, "excess_volume_A": 0.29, "work_of_separation_J_m2": 1.75, "roomiest_hole_radius_A": 2.3, "roomiest_hole_radius_in_the_bulk_A": 2.06, "repeat_in_coincidence_cells": 1, "found_by": "A search of 2,826 trials on interatomic potentials, ranked by the learned PET-MAD, varied the grains' slide, the boundary's number of atoms and its repeat, at the crystal's composition. r²SCAN relaxed the lowest candidates, and this is the lowest of those that ended soundly, or the simplest that ties with it."}, "in_the_perfect_crystal": [{"form": "in place of Au", "r²SCAN": {"site_without_the_guest": {"neighbours": "12 Au at a mean 2.92 Å", "Voronoi_volume_A3": 17.5}, "guest_to_neighbours_A": {"Au": [3.0, 3.0, 3.0, 3.0, 3.0, 3.0, 3.0, 3.0, 3.0, 3.0, 3.0, 3.0]}, "guest_Voronoi_volume_A3": 19.1, "largest_move_of_the_host_A": 0.09, "guest_Bader_charge_e": 0.8}}], "at_the_boundary": [{"form": "in place of Au, 1.4 Å from the plane", "such_places_per_nm2": 6.28, "r²SCAN": {"site_without_the_guest": {"neighbours": "11 Au at a mean 2.93 Å", "Voronoi_volume_A3": 18.7}, "guest_off_that_site_A": 0.32, "guest_to_neighbours_A": {"Au": [2.89, 2.92, 2.95, 2.95, 2.98, 2.98, 3.09, 3.14, 3.24, 3.3, 3.31, 3.42]}, "guest_Voronoi_volume_A3": 21.1, "largest_move_of_the_host_A": 0.29, "guest_Bader_charge_e": 0.82, "segregation_energy_eV": -0.61}}, {"form": "in place of Au, 1.0 Å from the plane (the roomiest site)", "such_places_per_nm2": 6.28, "r²SCAN": {"site_without_the_guest": {"neighbours": "10 Au at a mean 2.90 Å", "Voronoi_volume_A3": 18.9}, "guest_to_neighbours_A": {"Au": [2.82, 2.87, 2.91, 2.93, 2.96, 3.04, 3.06, 3.18, 3.22, 3.33, 3.34]}, "guest_Voronoi_volume_A3": 21.1, "largest_move_of_the_host_A": 0.22, "guest_Bader_charge_e": 0.83, "segregation_energy_eV": -0.59}}, {"form": "in place of Au, 2.0 Å from the plane", "such_places_per_nm2": 6.28, "r²SCAN": {"site_without_the_guest": {"neighbours": "12 Au at a mean 2.97 Å", "Voronoi_volume_A3": 18.5}, "guest_to_neighbours_A": {"Au": [2.89, 2.93, 2.95, 2.97, 2.98, 3.08, 3.08, 3.09, 3.12, 3.19, 3.19, 3.29]}, "guest_Voronoi_volume_A3": 20.5, "largest_move_of_the_host_A": 0.28, "guest_Bader_charge_e": 0.84, "segregation_energy_eV": -0.46}}, {"form": "in place of Au, 0.6 Å from the plane", "such_places_per_nm2": 6.28, "r²SCAN": {"site_without_the_guest": {"neighbours": "9 Au at a mean 2.81 Å", "Voronoi_volume_A3": 18.0}, "guest_to_neighbours_A": {"Au": [2.86, 2.86, 2.87, 2.91, 2.92, 2.94, 2.95, 3.01, 3.06, 3.56]}, "guest_Voronoi_volume_A3": 20.3, "largest_move_of_the_host_A": 0.24, "guest_Bader_charge_e": 0.78, "segregation_energy_eV": -0.4}}, {"form": "in place of Au, 2.6 Å from the plane", "such_places_per_nm2": 6.28, "r²SCAN": {"site_without_the_guest": {"neighbours": "11 Au at a mean 2.89 Å", "Voronoi_volume_A3": 18.1}, "guest_to_neighbours_A": {"Au": [2.87, 2.89, 2.9, 2.92, 3.01, 3.03, 3.03, 3.04, 3.12, 3.13, 3.14]}, "guest_Voronoi_volume_A3": 20.2, "largest_move_of_the_host_A": 0.18, "guest_Bader_charge_e": 0.81, "segregation_energy_eV": -0.29}}, {"form": "in place of Au, 3.7 Å from the plane", "such_places_per_nm2": 6.28, "r²SCAN": {"site_without_the_guest": {"neighbours": "12 Au at a mean 2.93 Å", "Voronoi_volume_A3": 17.8}, "guest_off_that_site_A": 0.34, "guest_to_neighbours_A": {"Au": [2.96, 2.98, 2.98, 2.99, 3.0, 3.0, 3.02, 3.03, 3.04, 3.2, 3.23, 3.25]}, "guest_Voronoi_volume_A3": 20.0, "largest_move_of_the_host_A": 0.37, "guest_Bader_charge_e": 0.82, "segregation_energy_eV": -0.27}}, {"form": "in place of Au, 3.2 Å from the plane (the tightest site)", "such_places_per_nm2": 6.28, "r²SCAN": {"site_without_the_guest": {"neighbours": "12 Au at a mean 2.91 Å", "Voronoi_volume_A3": 17.4}, "guest_to_neighbours_A": {"Au": [2.89, 2.96, 2.97, 2.97, 2.98, 2.99, 3.0, 3.01, 3.01, 3.03, 3.04, 3.13]}, "guest_Voronoi_volume_A3": 19.1, "largest_move_of_the_host_A": 0.17, "guest_Bader_charge_e": 0.81, "segregation_energy_eV": -0.08}}], "lowest_form": {"segregation_energy_eV": {"r²SCAN": -0.61, "PBEsol": -0.69, "RPBE": -0.49}, "agreement": "The methods agree on the sign. In r²SCAN, PBEsol and RPBE the boundary binds the guest. They span 0.20 eV, or 29% of the largest.", "second_code": "On the same structures and the relaxations' k-points, VASP's r²SCAN differs from our DFT code's by +0.006 eV, or 1.0% of the value."}, "cohesion": {"method": "The cell is parted at the weakest cut that was found for the clean boundary (others may be as weak) by 13 Å of vacuum, with a dipole correction, and relaxed. The change in the work of separation is the guest's energy on the faces less that in its lowest form at the boundary (Rice and Wang's measure), so a positive one strengthens it and a negative one embrittles it. This is ideal brittle parting, with no plasticity, and it matters only as far as the guest gathers there. r²SCAN relaxed 3 of the potential's forms on the faces. Some places that would also draw an added Au atom out of the perfect crystal aren't counted for an added guest.", "lab_check": "This sort passed its lab check, of the sign of a guest's effect on cohesion in metals. Most of those measurements are loose, and the size of the change is unchecked.", "with_the_guest_in_its_lowest_form_on_or_just_under_either_face": {"form": "0.8 Å beyond the outermost plane of a face, with one Au site left empty 5.1 Å away", "r²SCAN": {"site_without_the_guest": {"neighbours": "6 Au at a mean 2.79 Å"}, "guest_off_that_site_A": 5.11, "guest_to_neighbours_A": {"Au": [2.91, 2.92, 2.93, 2.97, 2.98, 3.02]}, "largest_move_of_the_host_A": 0.32, "guest_Bader_charge_e": 0.59, "change_in_work_function_eV": -0.31, "segregation_energy_eV": -1.7}, "change_in_work_of_separation_eV_per_guest": {"r²SCAN": -1.09, "PBEsol": -1.06, "RPBE": -0.72}, "at_this_coverage": {"r²SCAN": {"J_m2": -0.18, "percent_of_the_clean_work": -10.5}}, "agreement": "The methods agree on the sign. In r²SCAN, PBEsol and RPBE it lowers the work of separation of the boundary. They span 0.37 eV, or 34% of the largest."}, "with_the_guest_left_where_that_cut_finds_it": "the same form"}, "structure": {"about": "The lowest form at the boundary, relaxed in r²SCAN, in Å, from the guest outwards. The boundary is normal to z.", "cell": [[9.525, -4.455, 0.0], [2.381, 8.91, 0.0], [0.0, 0.0, 24.838]], "atoms": "Bi 0.00 0.00 0.00; Au 1.48 -1.68 1.82; Au 0.00 2.79 -0.87; Au -2.40 -1.59 0.60; Au 1.27 1.17 2.39; Au 2.38 0.97 -1.51; Au -2.71 1.21 0.32; Au 2.30 -1.87 -0.88; Au -0.03 0.69 -3.07; Au -2.44 -0.57 -2.05; Au -0.05 -2.16 -2.49; Au -0.14 -3.30 0.28; Au -0.97 2.77 1.76; Au 2.48 2.84 0.60; Au -1.13 -1.90 3.15; Au -2.40 2.29 -2.42; Au -1.16 0.89 3.87; Au 2.33 -0.93 -3.65; Au -2.43 -3.42 -1.48; Au -3.47 -0.26 2.77; Au 3.71 -0.21 2.76; Au 1.20 -0.71 4.49; Au 4.69 1.23 0.15; Au -2.35 4.29 -0.20; Au 4.71 -1.50 0.57; Au 2.40 3.89 -2.05; Au -0.03 3.54 -3.65; Au -4.85 0.96 -1.47; Au 1.30 4.21 2.71; Au 2.41 -4.62 -0.19; Au 4.75 -0.60 -2.08; Au 2.36 1.96 -4.23; Au -4.85 -1.83 -0.87; Au -2.39 0.37 -4.75; Au -3.52 2.57 3.14; Au 1.23 -3.56 3.88; Au 3.61 -3.38 2.23; Au 2.35 -3.78 -3.09; Au -0.02 -1.24 -5.28; Au -2.40 -2.50 -4.23; Au 3.66 2.59 3.21; Au 1.23 2.25 5.00; Au 4.74 2.29 -2.54; Au -1.17 3.75 4.45; Au -0.02 1.63 -5.82; Au -1.21 5.51 2.23; Au -4.80 -0.93 -3.66; Au -5.73 -1.67 1.79; Au -1.19 -0.98 6.05; Au -0.02 -4.09 -4.77; Au -2.40 5.13 -3.07; Au -3.52 -2.24 4.91; Au 3.62 -2.23 4.91; Au -3.55 0.64 5.49; Au -2.40 3.20 -5.25; Au 3.59 0.63 5.50; Au -4.78 1.94 -4.21; Au 4.74 0.35 -4.77; Au -1.18 -3.82 5.48; Au 2.38 0.04 -6.39; Au 2.36 -2.83 -5.83; Au -1.17 1.89 6.64; Au 1.21 -2.57 6.64; Au 1.20 0.30 7.19; Au -3.52 5.35 3.88; Au -2.39 -1.58 -6.96; Au 3.61 -5.14 4.47; Au 0.00 4.49 -6.39; Au -3.57 3.47 6.04; Au 2.37 2.87 -6.97; Au -4.76 0.03 -6.39; Au -0.02 -0.29 -7.97; Au -2.40 1.27 -7.52; Au 2.36 -5.71 -5.30; Au -0.02 -3.18 -7.53; Au 1.21 -5.43 6.07; Au 1.20 3.17 7.72; Au -3.56 -1.29 7.69; Au 4.75 -1.59 -6.96; Au 3.58 -1.29 7.69; Au -1.18 4.76 7.16; Au -2.41 6.07 -5.82; Au -1.20 -2.87 8.24; Au -1.17 0.00 8.81; Au -0.02 2.60 -8.57; Au 4.74 1.26 -7.54; Au 3.59 -4.14 7.17; Au 2.37 -1.86 -8.57; Au -3.57 1.59 8.24; Au 3.57 1.58 8.24; Au -2.40 4.15 -7.96; Au 2.36 0.92 -9.21; Au 2.37 -4.75 -7.97; Au 1.20 -1.61 9.38; Au -3.54 6.35 6.63; Au -1.18 2.85 9.38; Au 1.21 -4.45 8.81; Au -4.78 -1.86 -8.57; Au -2.48 -0.76 -9.76; Au 1.18 1.24 9.96; Au -2.41 -3.53 -9.21; Au -4.78 0.92 -9.20; Au 0.04 -2.10 -10.20; Au -3.55 4.46 8.80; Au -0.17 0.66 -10.60; Au 2.28 3.70 -9.76; Au -2.35 2.36 -10.20; Au 4.67 -0.76 -9.76; Au -3.57 -0.31 10.39; Au 3.58 -0.31 10.39; Au -3.58 -3.21 9.95; Au 3.57 -3.21 9.95; Au -1.20 -1.87 10.99; Au 1.19 4.15 10.40; Au 2.21 -3.80 -10.60; Au 4.80 2.36 -10.20; Au 3.58 -6.06 9.38; Au -1.21 0.92 11.63; Au 3.56 2.59 10.99; Au -3.58 2.59 10.99; Au -2.55 5.11 -10.60; Au 1.18 -3.53 11.63; Au 1.09 -0.76 12.18; Au 3.40 0.66 -11.81; Au -3.74 0.66 -11.81; Au -1.36 -3.80 -11.81; Au 1.23 2.36 -12.21; Au -1.29 3.70 12.18; Au -3.54 -2.10 -12.21; Au 3.61 -2.10 -12.21; Au -3.59 5.38 11.63; Au 3.48 -5.21 12.18"}, "run_times": ["relaxations with the learned potential PET-MAD, which propose the guest's sites, 3 runs (108 to 132 atoms): 121 to 251 s each on 16 vCPUs (AMD EPYC).", "r²SCAN relaxation in our DFT code, 13 runs (108 to 132 atoms): 86 to 379 s each on 8 vCPUs (AMD EPYC).", "r²SCAN single point, with a search for lower electronic states, in our DFT code, 8 runs (108 to 132 atoms): 31 to 49 s each on one H200.", "r²SCAN single point, with a search for lower electronic states, in our DFT code, 2 runs (108 to 132 atoms): 167 to 492 s each on 16 vCPUs (AMD EPYC).", "PBEsol stresses of the perfect crystal, for its lattice, in our DFT code (1 atoms): 5 s on 16 vCPUs (AMD EPYC).", "PBEsol single point, with a search for lower electronic states, in our DFT code, 5 runs (108 to 132 atoms): 18 to 24 s each on one H200.", "RPBE stresses of the perfect crystal, for its lattice, in our DFT code (1 atoms): 8 s on 16 vCPUs (AMD EPYC).", "RPBE single point, with a search for lower electronic states, in our DFT code, 4 runs (108 to 132 atoms): 16 to 26 s each on one H200.", "RPBE single point, with a search for lower electronic states, in our DFT code, 2 runs (108 to 132 atoms): 17 to 22 s each on one H100.", "r²SCAN single point, with a search for lower electronic states, in our DFT code, 2 runs (132 atoms): 34 to 36 s each on one H100.", "PBEsol single point, with a search for lower electronic states, in our DFT code (132 atoms): 23 s on one H100.", "r²SCAN relaxation in our DFT code, 4 runs (132 to 133 atoms): 11 to 17 s each on one H200.", "r²SCAN relaxation in our DFT code (132 atoms): 14 s on one H100."]}